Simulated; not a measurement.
{"formula": "FrOsF6", "space_group": "R-3m", "property": "magnetic ground state among collinear orders", "method": {"name": "r²SCAN", "program": "dft", "known_error": "On insulators without a U in our tests, it told rightly whether a magnet has a net moment or is an antiferromagnet in 124 of 135, missed measured ordered moments by 0.4 μB on average, and gave an order to 9 of 22 that really have none."}, "notes": ["The moments are spins alone, and a site's is that within a sphere whose radius is about 0.4 of its atom's shortest bond. That holds only a third to three quarters of a 4d or 5d ion's spin.", "The values with spin–orbit coupling rest on a further run, with no atom moved and the spins started along c. All the others leave it out.", "Nearly all the compounds of Fr from which the hull is built are copies of like elements' compounds, so a missing competing phase is likelier than usual.", "With spin–orbit coupling a gap in r²SCAN is usually too narrow, so it needn't be nearer the real one than the gap without.", "The magnetic orders were compared without spin–orbit coupling, which is strong on Os, and can change which is lowest."], "caution": "Some of these results are doubtful; see the notes after them.", "structure": {"cell": {"a": 8.15, "c": 8.196}, "sites": [["Fr", "3a", 0, 0, 0], ["Os", "3b", 0, 0, 0.5], ["F", "18h", 0.1083, 0.8917, 0.6355]], "relaxed_in": "r²SCAN", "starting_structure": "a guess, made by putting other elements into another crystal's structure, with its cell estimated from like compounds, by learned potentials and a fit to DFT's volumes"}, "values": {"magnetic_order": "antiferromagnetic", "kind_of_order_is_decided_in_this_method": true, "net_moment_μB_per_formula_unit": 0.0, "site_moments_μB": {"Os": [1.42, -1.42], "F": [0.12, -0.12]}, "with_spin_orbit": {"sizes_of_spin_moments_μB": {"Os": 1.37}}, "without_it_on_the_same_k_points": {"sizes_of_spin_moments_μB": {"Os": 1.42}}, "list_of_orders": [{"order": "the ground state's order (spins opposed in all of the Os–Os pairs at 5.44 Å)", "energy_meV_per_magnetic_atom": -0.8}, {"order": "spins opposed in 2/3 of the Os–Os pairs at 5.44 Å", "energy_meV_per_magnetic_atom": -0.5}, {"order": "spins opposed in half of the Os–Os pairs at 5.44 Å", "energy_meV_per_magnetic_atom": -0.4}, {"order": "spins opposed in 1/3 of the Os–Os pairs at 5.44 Å", "energy_meV_per_magnetic_atom": -0.3}, {"order": "parallel spins", "energy_meV_per_magnetic_atom": 0}]}, "ground_state": {"method": "r²SCAN", "program": "dft", "energy_above_hull_meV_per_atom": 0}, "notes_on_the_results": {"notes": ["By their coarse meshes of k-points, the list's energies can be several meV off.", "The lowest orders that were compared lie within 1 meV per magnetic atom of each other, so in this method the crystal would order only below about 10 K, if at all, unless other pairs of spins couple more strongly.", "Spins are opposed in all of the Os–Os pairs at 5.44 Å and in none at 7.21 Å. The spins form alternating (001) layers, 2.7 Å apart.", "This is the lowest state found from six collinear starts. The list's distances and energies, per Os, are from rougher runs with fewer k-points, on the structure relaxed from parallel spins. With the full k-points, and relaxed only where that promised a gain, this state lies 0.7 meV per Os below parallel spins. Relaxing this order promised next to no gain, so its structure is the one to which the parallel start relaxed. The list leaves out the state without moments, which lies at +1665.", "Without a U, the gap in r²SCAN of a compound with moments on an open d shell can be several times too narrow."]}}